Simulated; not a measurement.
{"series": "Clusters of 2 atoms on α-cristobalite SiO₂(101) with 4.9 NH₂ per nm²", "what_changes": "the metal", "about": "These values are gathered from the members' own records, and the series may have further members that aren't given here. A pair of members is compared in the methods that have both. The methods disagree on it if two put it in opposite orders, each by more than any stated margin, and it's otherwise too close to tell if one is within that margin. Signs are counted likewise. A percentage is null where the mean size is within the margin. Agreement between methods doesn't show that they're right.", "quantities": [{"quantity": "heaped less flat, for the whole cluster (positive if flat is lower), in eV", "methods_and_checks": ["Slab DFT in our DFT code, on the lowest flat and heaped clusters that a search with learned potentials and DFT found. Each semilocal method relaxed those, and any hybrid's or VASP's values are single points. A positive binding is a gain. One that breaks or much stretches a bond of the slab counts as reacted, and is used only where no other was found, or where most clusters react. A cluster is heaped if an atom sits on top of others, or stands over 1.2 Å above one and clearly further from the slab, so an upright one counts. Any other is called flat, and can be tilted, puckered or even three-dimensional. Either may be a saddle. This method missed our own marks against measurements. In r²SCAN+rVV10, dimers' binding on metals had a median error of 47% (0.09 eV; always guessing the measured median gives 34%), too strong in 6 of 14, with the right sign in 10 of 11 changes over 0.1 eV. Lone atoms' binding, nearly all on metals, had a median error of 26% (0.53 eV; always guessing the measured median gives 15%), too strong in 21 of 26, with the right sign in 48 of 62 changes over 0.1 eV. Whether the flat cluster of six is the lower gave the observed wetting in 50 of 59 pairs, and wrongly said 'wets' in 9 and 'does not wet' in 0, while guessing that metals alone are wetted gets 50. No nitride, silica or passivated face was among these. The search can miss a form's lowest cluster, and the slab, its mesh or a sheet's cell can be too small. A search of twice the effort from another seed, on 25 random pairs whose surface mostly stays intact, ended over 0.1 eV lower for 8 of 129 structures and as much higher for 1 (by at most 1.2 eV, or 11% of that one's binding against free atoms). It found 6 forms that the first hadn't, and missed 3. With a denser mesh (and a metal one layer thicker) or a wider sheet, the binding per atom of 12 clusters of four against free atoms moved by at most 0.09 eV (2%). Heaped less flat moved by at most 0.11 eV (10% of its mean size), but for one case whose new search missed the lowest heap, by 2.0 eV."], "members": [{"member": "Co", "note": "A reacted structure lies 1.4 eV lower in r²SCAN+rVV10. Its own record lists doubts.", "r²SCAN+rVV10": -0.03, "PBEsol": -0.57, "rev-vdW-DF2": -0.38, "HSE06+D3(BJ)": 0.11}, {"member": "Cu", "note": "Its own record lists doubts.", "r²SCAN+rVV10": 0.19, "PBEsol": 0.03, "rev-vdW-DF2": 0.11, "HSE06+D3(BJ)": 0.07}, {"member": "Ir", "note": "A reacted structure lies 1.1 eV lower in r²SCAN+rVV10. Its own record lists doubts.", "r²SCAN+rVV10": 0.32, "PBEsol": 0.63, "rev-vdW-DF2": 0.29, "HSE06+D3(BJ)": 0.22}, {"member": "Mo", "note": "Its own record lists doubts.", "r²SCAN+rVV10": -0.1, "PBEsol": 0.03, "rev-vdW-DF2": -0.03, "HSE06+D3(BJ)": -0.19}, {"member": "Rh", "note": "Its own record lists doubts.", "r²SCAN+rVV10": 0.86, "PBEsol": 1.55, "rev-vdW-DF2": 0.96, "HSE06+D3(BJ)": 0.8}, {"member": "Ru", "note": "A reacted structure lies 0.7 eV lower in r²SCAN+rVV10. Its own record lists doubts.", "r²SCAN+rVV10": 0.28, "PBEsol": 0.62, "rev-vdW-DF2": 0.27, "HSE06+D3(BJ)": 0.26}, {"member": "W", "note": "Its flat form's atoms differ in height by 0.9 Å, so that form isn't a level layer. A reacted structure lies 1.4 eV lower in r²SCAN+rVV10. Its own record lists doubts.", "r²SCAN+rVV10": -0.01, "PBEsol": 0.06, "rev-vdW-DF2": -0.01, "HSE06+D3(BJ)": -0.15}], "agreement": {"margin": 0.05, "all methods": {"on_each_member's_sign": {"agree": 3, "disagree": 2, "too_close_to_tell": 2}, "on_each_pair's_order": {"agree": 14, "disagree": 2, "too_close_to_tell": 5}}, "PBEsol against r²SCAN+rVV10": {"on_each_member's_sign": {"agree": 3, "disagree": 0, "too_close_to_tell": 4}, "on_each_pair's_order": {"agree": 15, "disagree": 1, "too_close_to_tell": 5}, "mean_difference": 0.12, "mean_absolute_difference_as_percent_of_the_mean_size": 125.1, "mean_absolute_difference_in_changes_between_members_as_percent_of_their_mean_size": 127.4}, "rev-vdW-DF2 against r²SCAN+rVV10": {"on_each_member's_sign": {"agree": 4, "disagree": 0, "too_close_to_tell": 3}, "on_each_pair's_order": {"agree": 17, "disagree": 1, "too_close_to_tell": 3}, "mean_difference": -0.0429, "mean_absolute_difference_as_percent_of_the_mean_size": 35.8, "mean_absolute_difference_in_changes_between_members_as_percent_of_their_mean_size": 43.4}, "HSE06+D3(BJ) against r²SCAN+rVV10": {"on_each_member's_sign": {"agree": 5, "disagree": 0, "too_close_to_tell": 2}, "on_each_pair's_order": {"agree": 17, "disagree": 0, "too_close_to_tell": 4}, "mean_difference": -0.0557, "mean_absolute_difference_as_percent_of_the_mean_size": 37.4, "mean_absolute_difference_in_changes_between_members_as_percent_of_their_mean_size": 27.9}}}, {"quantity": "binding per atom, against lone adatoms, in eV", "methods_and_checks": ["Slab DFT in our DFT code, on the lowest flat and heaped clusters that a search with learned potentials and DFT found. Each semilocal method relaxed those, and any hybrid's or VASP's values are single points. A positive binding is a gain. One that breaks or much stretches a bond of the slab counts as reacted, and is used only where no other was found, or where most clusters react. A cluster is heaped if an atom sits on top of others, or stands over 1.2 Å above one and clearly further from the slab, so an upright one counts. Any other is called flat, and can be tilted, puckered or even three-dimensional. Either may be a saddle. This method missed our own marks against measurements. In r²SCAN+rVV10, dimers' binding on metals had a median error of 47% (0.09 eV; always guessing the measured median gives 34%), too strong in 6 of 14, with the right sign in 10 of 11 changes over 0.1 eV. Lone atoms' binding, nearly all on metals, had a median error of 26% (0.53 eV; always guessing the measured median gives 15%), too strong in 21 of 26, with the right sign in 48 of 62 changes over 0.1 eV. Whether the flat cluster of six is the lower gave the observed wetting in 50 of 59 pairs, and wrongly said 'wets' in 9 and 'does not wet' in 0, while guessing that metals alone are wetted gets 50. No nitride, silica or passivated face was among these. The search can miss a form's lowest cluster, and the slab, its mesh or a sheet's cell can be too small. A search of twice the effort from another seed, on 25 random pairs whose surface mostly stays intact, ended over 0.1 eV lower for 8 of 129 structures and as much higher for 1 (by at most 1.2 eV, or 11% of that one's binding against free atoms). It found 6 forms that the first hadn't, and missed 3. With a denser mesh (and a metal one layer thicker) or a wider sheet, the binding per atom of 12 clusters of four against free atoms moved by at most 0.09 eV (2%). Heaped less flat moved by at most 0.11 eV (10% of its mean size), but for one case whose new search missed the lowest heap, by 2.0 eV."], "members": [{"member": "Co", "note": "A reacted structure lies 1.4 eV lower in r²SCAN+rVV10. Its own record lists doubts.", "r²SCAN+rVV10": 0.37, "PBEsol": 0.22, "rev-vdW-DF2": 0.29, "HSE06+D3(BJ)": 0.48}, {"member": "Cu", "note": "Its own record lists doubts.", "r²SCAN+rVV10": 1.0, "PBEsol": 0.97, "rev-vdW-DF2": 1.03, "HSE06+D3(BJ)": 0.97}, {"member": "Ir", "note": "A reacted structure lies 1.1 eV lower in r²SCAN+rVV10. Its own record lists doubts.", "r²SCAN+rVV10": 0.36, "PBEsol": 0.4, "rev-vdW-DF2": 0.38, "HSE06+D3(BJ)": 0.17}, {"member": "Mo", "note": "Its own record lists doubts.", "r²SCAN+rVV10": 1.42, "PBEsol": 2.59, "rev-vdW-DF2": 2.35, "HSE06+D3(BJ)": 1.26}, {"member": "Rh", "note": "Its own record lists doubts.", "r²SCAN+rVV10": 0.57, "PBEsol": 0.86, "rev-vdW-DF2": 0.72, "HSE06+D3(BJ)": 0.4}, {"member": "Ru", "note": "A reacted structure lies 0.7 eV lower in r²SCAN+rVV10. Its own record lists doubts.", "r²SCAN+rVV10": 0.78, "PBEsol": 0.38, "rev-vdW-DF2": 0.55, "HSE06+D3(BJ)": 0.65}, {"member": "W", "note": "Its flat form's atoms differ in height by 0.9 Å, so that form isn't a level layer. A reacted structure lies 1.4 eV lower in r²SCAN+rVV10. Its own record lists doubts.", "r²SCAN+rVV10": 1.91, "PBEsol": 2.46, "rev-vdW-DF2": 2.31, "HSE06+D3(BJ)": 1.76}], "agreement": {"margin": 0.04, "all methods": {"on_each_member's_sign": {"agree": 7, "disagree": 0}, "on_each_pair's_order": {"agree": 16, "disagree": 4, "too_close_to_tell": 1}}, "PBEsol against r²SCAN+rVV10": {"on_each_member's_sign": {"agree": 7, "disagree": 0}, "on_each_pair's_order": {"agree": 17, "disagree": 2, "too_close_to_tell": 2}, "mean_difference": 0.21, "mean_absolute_difference_as_percent_of_the_mean_size": 41.0, "mean_absolute_difference_in_changes_between_members_as_percent_of_their_mean_size": 89.6}, "rev-vdW-DF2 against r²SCAN+rVV10": {"on_each_member's_sign": {"agree": 7, "disagree": 0}, "on_each_pair's_order": {"agree": 18, "disagree": 1, "too_close_to_tell": 2}, "mean_difference": 0.174, "mean_absolute_difference_as_percent_of_the_mean_size": 28.7, "mean_absolute_difference_in_changes_between_members_as_percent_of_their_mean_size": 63.6}, "HSE06+D3(BJ) against r²SCAN+rVV10": {"on_each_member's_sign": {"agree": 7, "disagree": 0}, "on_each_pair's_order": {"agree": 19, "disagree": 1, "too_close_to_tell": 1}, "mean_difference": -0.103, "mean_absolute_difference_as_percent_of_the_mean_size": 14.7, "mean_absolute_difference_in_changes_between_members_as_percent_of_their_mean_size": 16.9}}}, {"quantity": "energy per atom over the bulk metal, in eV", "methods_and_checks": ["Slab DFT in our DFT code, on the lowest flat and heaped clusters that a search with learned potentials and DFT found. Each semilocal method relaxed those, and any hybrid's or VASP's values are single points. A positive binding is a gain. One that breaks or much stretches a bond of the slab counts as reacted, and is used only where no other was found, or where most clusters react. A cluster is heaped if an atom sits on top of others, or stands over 1.2 Å above one and clearly further from the slab, so an upright one counts. Any other is called flat, and can be tilted, puckered or even three-dimensional. Either may be a saddle. This method missed our own marks against measurements. In r²SCAN+rVV10, dimers' binding on metals had a median error of 47% (0.09 eV; always guessing the measured median gives 34%), too strong in 6 of 14, with the right sign in 10 of 11 changes over 0.1 eV. Lone atoms' binding, nearly all on metals, had a median error of 26% (0.53 eV; always guessing the measured median gives 15%), too strong in 21 of 26, with the right sign in 48 of 62 changes over 0.1 eV. Whether the flat cluster of six is the lower gave the observed wetting in 50 of 59 pairs, and wrongly said 'wets' in 9 and 'does not wet' in 0, while guessing that metals alone are wetted gets 50. No nitride, silica or passivated face was among these. The search can miss a form's lowest cluster, and the slab, its mesh or a sheet's cell can be too small. A search of twice the effort from another seed, on 25 random pairs whose surface mostly stays intact, ended over 0.1 eV lower for 8 of 129 structures and as much higher for 1 (by at most 1.2 eV, or 11% of that one's binding against free atoms). It found 6 forms that the first hadn't, and missed 3. With a denser mesh (and a metal one layer thicker) or a wider sheet, the binding per atom of 12 clusters of four against free atoms moved by at most 0.09 eV (2%). Heaped less flat moved by at most 0.11 eV (10% of its mean size), but for one case whose new search missed the lowest heap, by 2.0 eV."], "members": [{"member": "Co", "note": "A reacted structure lies 1.4 eV lower in r²SCAN+rVV10. Its own record lists doubts.", "r²SCAN+rVV10": 3.0, "PBEsol": 3.29, "rev-vdW-DF2": 3.04}, {"member": "Cu", "note": "Its own record lists doubts.", "r²SCAN+rVV10": 2.08, "PBEsol": 2.05, "rev-vdW-DF2": 1.79}, {"member": "Ir", "note": "A reacted structure lies 1.1 eV lower in r²SCAN+rVV10. Its own record lists doubts.", "r²SCAN+rVV10": 4.17, "PBEsol": 4.18, "rev-vdW-DF2": 4.11}, {"member": "Mo", "note": "Its own record lists doubts.", "r²SCAN+rVV10": 4.04, "PBEsol": 4.12, "rev-vdW-DF2": 3.91}, {"member": "Rh", "note": "Its own record lists doubts.", "r²SCAN+rVV10": 2.99, "PBEsol": 2.83, "rev-vdW-DF2": 2.92}, {"member": "Ru", "note": "A reacted structure lies 0.7 eV lower in r²SCAN+rVV10. Its own record lists doubts.", "r²SCAN+rVV10": 4.07, "PBEsol": 4.27, "rev-vdW-DF2": 4.18}, {"member": "W", "note": "Its flat form's atoms differ in height by 0.9 Å, so that form isn't a level layer. A reacted structure lies 1.4 eV lower in r²SCAN+rVV10. Its own record lists doubts.", "r²SCAN+rVV10": 5.5, "PBEsol": 5.41, "rev-vdW-DF2": 5.19}], "agreement": {"margin": 0.04, "all methods": {"on_each_member's_sign": {"agree": 7, "disagree": 0}, "on_each_pair's_order": {"agree": 18, "disagree": 1, "too_close_to_tell": 2}}, "PBEsol against r²SCAN+rVV10": {"on_each_member's_sign": {"agree": 7, "disagree": 0}, "on_each_pair's_order": {"agree": 18, "disagree": 1, "too_close_to_tell": 2}, "mean_difference": 0.0429, "mean_absolute_difference_as_percent_of_the_mean_size": 3.3, "mean_absolute_difference_in_changes_between_members_as_percent_of_their_mean_size": 14.9}, "rev-vdW-DF2 against r²SCAN+rVV10": {"on_each_member's_sign": {"agree": 7, "disagree": 0}, "on_each_pair's_order": {"agree": 18, "disagree": 1, "too_close_to_tell": 2}, "mean_difference": -0.101, "mean_absolute_difference_as_percent_of_the_mean_size": 3.9, "mean_absolute_difference_in_changes_between_members_as_percent_of_their_mean_size": 14.5}}}]}